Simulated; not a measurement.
{"material": "Pm-3m SrTl(110) on F-43m ScPtSb(110)", "family": "metals on semiconductors and insulators", "design": {"substrate": "ScPtSb", "film": "SrTl", "fit": 1}, "method": "One abrupt interface between two stoichiometric slabs in vacuum, at 0 K, with the film strained to the substrate. Indices are on the axes of each space group's standard setting. Each crystal was relaxed beforehand in r²SCAN+rVV10 in VASP. The learned potential PET-MAD ranked its faces and endings, and with D3 chose the arrangement, and but for magnetic metals and some other magnets set the film's thinning and inner displacements and each slab's far face, which DFT holds as they are. r²SCAN+rVV10 in our DFT code (PAW, 480 eV, dipole correction) relaxed up to 6 Å on each side of the interface, and the same atoms of each slab alone, for up to three pairs of endings. The values are those of the pair with the highest work of separation less the cost of its two cuts, which is the potential's less what the bare slabs gain in DFT. Band edges are those of the unstrained bulk crystals in HSE06, plus any spin–orbit shift from r²SCAN in VASP, lined up by the atoms' potentials in each slab's middle, and followed to the interface along any field there.", "check_against_measurements": {"summary": "The barriers were compared with published measurements on 249 pairs, whatever face was measured and with a pair's two barriers related by its measured gap, and were 0.45 eV off for electrons and 0.53 for holes (root mean square), with the largest misses on wide gaps. Their differences between two substrates under one metal beat predicting none, though for electrons only narrowly without the gaps of over 5 eV, but those between two metals on one substrate didn't: they were 0.44 eV off against 0.38, though 70% of those measured at 0.2 eV or more had the right sign. The works were compared with those of 62 pairs, mostly from liquid drops on ceramics or glass and then raised by 28% (the median by which the solid metals' calculated surface energies exceed their liquids' measured surface tensions), and were 0.76 J/m² too high on average, most of all on nitrides, SiC and diamond, and their differences were worse than predicting none (1.04 against 0.54 J/m²). The dipole is unchecked. Where two metals' barriers were calculated to differ by 0.65 eV or more, the measured difference was typically a third of that, so a ranking of metals is the calculation's, and may not hold in real contacts. The 25 electron barriers that were calculated at 0.6 eV or less, with 1.5 eV or more for holes, were 0.5 eV too low on average. About a fifth of the library was added after this comparison: most of its magnets, ordered alloys and semimetals, every crystal of over 24 atoms, and those with Pr, Nd or a noble gas. Eleven electron barriers with those metals, seven of them Cr's, were then 0.77 eV off, or 0.43 without Cr on BN, which was 2.2 eV too low. Three more were stopped unfinished.", "properties": {"electron barrier": {"bar": "missed, with an error in a change of substrate of 0.63 eV, against a bar of 0.40 and 1.31 for predicting no change", "least_change_taken_as_resolved": "0.65 eV"}, "hole barrier": {"bar": "missed, with an error in a change of substrate of 0.80 eV, against a bar of 0.40 and 1.71 for predicting no change", "least_change_taken_as_resolved": "0.8 eV"}}, "failed": {"a barrier's change between two metals on one substrate": "an error of 0.44 eV, against a bar of 0.40 and 0.38 for predicting no change", "work of separation": "an error in a change of 1.04 J/m², against a bar of 0.45 and 0.54 for predicting no change"}}, "known_limit": "Against measurements of liquid metals on crystals with a gap, this method's works of separation did worse than predicting no change. They are those of ideal, clean faces, and can be many times the measured ones, above all on diamond, SiC and nitrides. Our DFT code often warns that a k-mesh, which is shifted off Γ, lacks the crystal's symmetry. For 107 bulk crystals with that warning, the HSE06 gaps were within 0.1 eV of VASP's. Its effect on the slabs is untested.", "warnings": ["Nothing tests how far the two crystals would react in time, or whether this interface could be grown. Other faces, endings or oxygen contents can give very different values."], "caution": "Some of these results are doubtful; see the notes after them.", "substrate": {"formula": "ScPtSb", "space_group": "F-43m", "lattice_lengths_A": [6.338, 6.338, 6.338], "face": "(110)", "cells_in_the_ending": 1, "outer_planes_before_relaxing": "ScPtSb, ScPtSb at 2.2 Å", "on_the_relaxed_bare_face": "each element's outermost atom lies at a depth of 0.0 Å for Sb, 0.3 Å for Sc and 0.4 Å for Pt", "hse06_gap_eV": 0.78, "r2scan_rvv10_gap_without_spin_orbit_coupling_eV": 0.75, "spin_orbit_coupling_included": true, "bare_ionisation_energy_eV": 4.01, "bare_electron_affinity_eV": 3.23}, "film": {"formula": "SrTl", "space_group": "Pm-3m", "lattice_lengths_A": [4.033, 4.033, 4.033], "face": "(110)", "cells_in_the_ending": 1, "outer_planes_before_relaxing": "SrTl, SrTl at 2.9 Å", "on_the_relaxed_bare_face": "each element's outermost atom lies at a depth of 0.0 Å for Sr and 0.3 Å for Tl", "note": "The lattice lengths are the unstrained crystal's, and the bare levels the strained film's.", "bare_work_function_eV": 3.1}, "fit": "4 cells of SrTl(110) on 3 of ScPtSb(110), with [001] along [1-1-2], in 85.2 Å² and 130 atoms; the film is strained by −3.8% and −3.8% in the plane and +2.0% along its normal", "values": {"electron_barrier_eV": 0.85, "hole_barrier_eV": -0.08, "work_of_separation_J_per_m2": 1.48, "shortest_distance_across_A": 2.88, "interface_dipole_eV": -0.98}, "standard_errors": {"electron_barrier_eV": 0.08, "hole_barrier_eV": 0.08, "interface_dipole_eV": 0.08}, "definitions": {"electron_barrier_eV": "The substrate's conduction edge less the Fermi level.", "hole_barrier_eV": "The Fermi level less the substrate's valence edge.", "work_of_separation_J_per_m2": "The energy to part the interface into two relaxed slabs, with the film still strained.", "shortest_distance_across_A": "The shortest distance between an atom of the substrate and one of the film.", "interface_dipole_eV": "How far joining raises the film's levels against the substrate's, from where a common vacuum level puts them.", "standard_errors": "Rough allowances for tied endings, a field in a slab, charge in r²SCAN's bands or a semimetal's gap on the k-mesh. They aren't statistical, and leave out the method's own error."}, "search": ["the learned potential PET-MAD, with D3's dispersion, relaxed 32 placings, and has a work of separation of 1.56 J/m² for this one", "ScPtSb ends, before relaxing and in one cell of its face, in ScPtSb, ScPtSb at 2.2 Å", "SrTl ends, before relaxing and in one cell of its face, in SrTl, SrTl at 2.9 Å"], "other_endings": [], "bonding": "shortest distance across 2.88 Å (Tl–Pt, the film's atom first); contacts within 1.17 times their covalent radii and 0.7 Å of both atoms' shortest: Tl–Pt 2.3 per nm² at 2.88–2.94 Å, Sr–Pt 3.5 per nm² at 3.03–3.50 Å, Tl–Sc 4.7 per nm² at 3.11–3.43 Å, Tl–Sb 1.2 per nm² at 3.23 Å, Sr–Sb 5.9 per nm² at 3.26–3.69 Å, Sr–Sc 3.5 per nm² at 3.43–3.83 Å", "structure": {"cell_A": [[4.482, 6.338, 0.0], [-8.964, 6.338, 0.0], [0.0, 0.0, 48.0]], "symbols": "Sc Pt Sb Sc Pt Sb Sc Pt Sb Sc Pt Sb Sc Pt Sb Sc Pt Sb Sc Pt Sb Sc Pt Sb Sc Pt Sb Sc Pt Sb Sc Pt Sb Sc Pt Sb Sc Pt Sb Sc Pt Sb Sc Pt Sb Sc Pt Sb Sc Pt Sb Sc Pt Sb Sc Pt Sb Sc Pt Sb Sc Pt Sb Sc Pt Sb Sc Pt Sb Sc Pt Sb Sc Pt Sb Sc Pt Sb Sc Pt Sb Sc Pt Sb Sc Pt Sb Sc Pt Sb Sr Tl Sr Tl Sr Tl Sr Tl Sr Tl Sr Tl Sr Tl Sr Tl Sr Tl Sr Tl Sr Tl Sr Tl Sr Tl Sr Tl Sr Tl Sr Tl Sr Tl Sr Tl Sr Tl Sr Tl", "substrate_atoms": 90, "positions_from_the_learned_potential_A": [[-2.24, 9.42, 6.81], [-4.48, 7.84, 6.9], [-2.24, 6.24, 6.53], [-4.48, 6.32, 8.95], [-2.24, 11.08, 8.96], [-4.48, 9.52, 8.96], [-2.24, 9.51, 11.2], [-4.48, 7.92, 11.2], [-2.24, 6.34, 11.2], [-4.48, 6.34, 13.44], [-2.24, 11.09, 13.44], [-4.48, 9.51, 13.44], [-2.24, 9.51, 15.68], [-4.48, 7.92, 15.68], [-2.24, 6.34, 15.68], [-4.48, 6.34, 17.92], [-2.24, 11.09, 17.92], [-4.48, 9.51, 17.92], [-2.24, 9.51, 20.16], [-4.48, 7.92, 20.16], [-2.24, 6.34, 20.16], [-4.48, 6.32, 22.39], [-2.25, 11.08, 22.39], [-4.49, 9.5, 22.39], [-2.26, 9.47, 24.64], [-4.51, 7.89, 24.61], [-2.24, 6.33, 24.67], [-4.56, 6.28, 26.78], [-2.24, 10.96, 26.9], [-4.56, 9.41, 26.91], [-6.72, 9.42, 6.81], [0.0, 1.5, 6.9], [-6.72, 6.24, 6.53], [-4.48, 12.66, 8.95], [2.24, 4.74, 8.96], [0.0, 3.18, 8.96], [2.24, 3.17, 11.2], [0.0, 1.58, 11.2], [-6.72, 6.34, 11.2], [0.0, 0.0, 13.44], [2.24, 4.75, 13.44], [-0.0, 3.17, 13.44], [2.24, 3.17, 15.68], [-0.0, 1.58, 15.68], [-6.72, 6.34, 15.68], [0.0, 0.0, 17.92], [2.24, 4.75, 17.92], [-0.0, 3.17, 17.92], [2.24, 3.17, 20.16], [-0.0, 1.58, 20.16], [-6.72, 6.34, 20.16], [-8.95, 6.33, 22.38], [2.24, 4.76, 22.38], [-0.0, 3.18, 22.38], [-6.72, 9.47, 24.57], [0.02, 1.58, 24.59], [-6.74, 6.28, 24.65], [-4.46, 12.62, 26.78], [2.27, 4.73, 26.64], [0.03, 3.12, 26.91], [-2.24, 3.08, 6.81], [0.0, 7.84, 6.9], [2.24, 6.24, 6.53], [0.0, 6.32, 8.95], [-2.24, 4.74, 8.96], [-4.48, 3.18, 8.96], [-2.24, 3.17, 11.2], [-0.0, 7.92, 11.2], [2.24, 6.34, 11.2], [-0.0, 6.34, 13.44], [-2.24, 4.75, 13.44], [0.0, 9.51, 13.44], [-2.24, 3.17, 15.68], [-0.0, 7.92, 15.68], [2.24, 6.34, 15.68], [-0.0, 6.34, 17.92], [-2.24, 4.75, 17.92], [0.0, 9.51, 17.92], [-2.24, 3.17, 20.16], [-0.0, 7.92, 20.16], [2.24, 6.34, 20.16], [-0.01, 6.35, 22.39], [-2.24, 4.76, 22.41], [-4.48, 3.18, 22.4], [-2.21, 3.21, 24.71], [-0.0, 7.93, 24.62], [2.25, 6.39, 24.57], [0.06, 6.26, 26.81], [-2.27, 4.85, 27.01], [0.06, 9.43, 26.89], [0.11, 1.74, 41.47], [-5.49, 8.08, 41.05], [-6.61, 6.5, 38.24], [1.23, 3.33, 38.59], [0.11, 1.74, 35.42], [-5.5, 8.08, 35.42], [-6.56, 6.49, 32.54], [1.23, 3.32, 32.71], [-0.13, 1.87, 29.91], [-5.54, 7.72, 29.59], [-4.37, 4.91, 41.47], [-1.01, 4.91, 41.05], [-2.13, 3.33, 38.24], [-3.25, 6.5, 38.59], [-4.38, 4.91, 35.42], [-1.01, 4.91, 35.42], [-2.18, 3.38, 32.58], [-3.14, 6.67, 32.35], [-4.23, 4.64, 29.75], [-1.03, 5.19, 29.61], [2.35, 4.91, 41.47], [-3.25, 11.25, 41.05], [-4.37, 9.66, 38.24], [3.47, 6.5, 38.59], [2.35, 4.91, 35.42], [-3.26, 11.25, 35.42], [-4.38, 9.73, 32.45], [3.47, 6.52, 32.7], [2.47, 4.63, 29.6], [-3.11, 11.64, 29.52], [-2.13, 8.08, 41.47], [1.23, 8.08, 41.05], [0.11, 6.5, 38.24], [-1.01, 9.67, 38.59], [-2.13, 8.08, 35.42], [1.23, 8.08, 35.42], [0.16, 6.48, 32.44], [-1.1, 9.53, 32.53], [-2.32, 8.31, 29.13], [1.12, 7.67, 29.39]], "relaxed_positions_A": [[-2.24, 9.42, 6.81], [-4.48, 7.84, 6.9], [-2.24, 6.24, 6.53], [-4.48, 6.32, 8.95], [-2.24, 11.08, 8.96], [-4.48, 9.52, 8.96], [-2.24, 9.51, 11.2], [-4.48, 7.92, 11.2], [-2.24, 6.34, 11.2], [-4.48, 6.34, 13.44], [-2.24, 11.09, 13.44], [-4.48, 9.51, 13.44], [-2.24, 9.51, 15.68], [-4.48, 7.92, 15.68], [-2.24, 6.34, 15.68], [-4.48, 6.34, 17.92], [-2.24, 11.09, 17.92], [-4.48, 9.51, 17.92], [-2.24, 9.51, 20.16], [-4.48, 7.92, 20.16], [-2.24, 6.34, 20.16], [-4.49, 6.32, 22.39], [-2.25, 11.07, 22.39], [-4.49, 9.49, 22.39], [-2.27, 9.46, 24.64], [-4.52, 7.86, 24.6], [-2.25, 6.33, 24.68], [-4.6, 6.31, 26.82], [-2.27, 11.01, 26.84], [-4.57, 9.42, 26.91], [-6.72, 9.42, 6.81], [0.0, 1.5, 6.9], [-6.72, 6.24, 6.53], [-4.48, 12.66, 8.95], [2.24, 4.74, 8.96], [0.0, 3.18, 8.96], [2.24, 3.17, 11.2], [0.0, 1.58, 11.2], [-6.72, 6.34, 11.2], [0.0, 0.0, 13.44], [2.24, 4.75, 13.44], [0.0, 3.17, 13.44], [2.24, 3.17, 15.68], [0.0, 1.58, 15.68], [-6.72, 6.34, 15.68], [0.0, 0.0, 17.92], [2.24, 4.75, 17.92], [0.0, 3.17, 17.92], [2.24, 3.17, 20.16], [0.0, 1.58, 20.16], [-6.72, 6.34, 20.16], [-8.96, 6.32, 22.38], [2.23, 4.75, 22.38], [-0.01, 3.17, 22.39], [-6.74, 9.47, 24.61], [0.0, 1.56, 24.58], [-6.76, 6.28, 24.63], [-4.47, 12.63, 26.81], [2.25, 4.75, 26.65], [0.0, 3.11, 26.9], [-2.24, 3.08, 6.81], [0.0, 7.84, 6.9], [2.24, 6.24, 6.53], [0.0, 6.32, 8.95], [-2.24, 4.74, 8.96], [-4.48, 3.18, 8.96], [-2.24, 3.17, 11.2], [0.0, 7.92, 11.2], [2.24, 6.34, 11.2], [0.0, 6.34, 13.44], [-2.24, 4.75, 13.44], [0.0, 9.51, 13.44], [-2.24, 3.17, 15.68], [0.0, 7.92, 15.68], [2.24, 6.34, 15.68], [0.0, 6.34, 17.92], [-2.24, 4.75, 17.92], [0.0, 9.51, 17.92], [-2.24, 3.17, 20.16], [0.0, 7.92, 20.16], [2.24, 6.34, 20.16], [-0.01, 6.33, 22.4], [-2.25, 4.75, 22.42], [-4.48, 3.16, 22.41], [-2.22, 3.22, 24.71], [-0.0, 7.91, 24.61], [2.24, 6.39, 24.58], [0.03, 6.27, 26.84], [-2.28, 4.92, 26.99], [0.05, 9.46, 26.88], [0.16, 1.77, 41.53], [-5.44, 8.11, 41.11], [-6.56, 6.52, 38.3], [1.29, 3.36, 38.66], [0.16, 1.77, 35.48], [-5.44, 8.11, 35.48], [-6.52, 6.52, 32.6], [1.31, 3.36, 32.74], [-0.1, 1.95, 29.94], [-5.49, 7.83, 29.76], [-4.32, 4.94, 41.53], [-0.96, 4.94, 41.11], [-2.08, 3.35, 38.3], [-3.19, 6.53, 38.66], [-4.32, 4.94, 35.48], [-0.96, 4.94, 35.48], [-2.1, 3.41, 32.62], [-3.13, 6.65, 32.35], [-4.2, 4.63, 29.79], [-1.0, 5.23, 29.62], [2.4, 4.94, 41.53], [-3.2, 11.28, 41.11], [-4.32, 9.69, 38.3], [3.53, 6.53, 38.66], [2.4, 4.94, 35.48], [-3.2, 11.28, 35.48], [-4.28, 9.74, 32.49], [3.51, 6.53, 32.72], [2.54, 4.7, 29.66], [-3.0, 11.76, 29.52], [-2.08, 8.11, 41.53], [1.29, 8.11, 41.11], [0.16, 6.52, 38.3], [-0.95, 9.7, 38.66], [-2.08, 8.11, 35.48], [1.28, 8.11, 35.48], [0.18, 6.52, 32.44], [-1.01, 9.61, 32.61], [-2.3, 8.34, 29.12], [1.16, 7.7, 29.36]], "largest_force_eV_per_A": 0.041}, "notes_on_the_results": {"warnings": ["Alone, the slab of ScPtSb has states deep in its gap, as a face that isn't fully reconstructed does. Its bare levels, the dipole and the work may therefore be far from a real surface's, and so may the line-up where the crystals hardly bond.", "A negative barrier's size isn't reliable, since the edges were corrected after the charge had settled, and the k-mesh misses the band's extremum. It means that there is little or no barrier, and that the other is about the gap."]}, "run_times": ["structure search with the learned potential PET-MAD and D3 (130 atoms): 97 s on 16 vCPUs (AMD EPYC).", "r²SCAN+rVV10 potentials and edges of a bulk crystal in our DFT code (3 atoms): 5 s on 16 vCPUs (AMD EPYC).", "HSE06 band edges of a bulk crystal in our DFT code (3 atoms): 10 s on 16 vCPUs (AMD EPYC).", "r²SCAN+rVV10 relaxation of a slab in our DFT code, 2 runs (90 to 130 atoms): 100 to 276 s each on 16 vCPUs (AMD EPYC).", "r²SCAN+rVV10 single point of a slab in our DFT code, 2 runs (90 to 130 atoms): 123 to 319 s each on 16 vCPUs (AMD EPYC).", "r²SCAN+rVV10 relaxation of a slab in our DFT code (40 atoms): 304 s on 16 vCPUs (Intel Xeon).", "r²SCAN+rVV10 single point of a slab in our DFT code (40 atoms): 129 s on 16 vCPUs (AMD EPYC)."]}